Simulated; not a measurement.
{"material": "amorphous Si₅₇Al₃₈Ti₅ oxide", "family": "silicate, aluminate and oxynitride glasses", "design": {"Al": 38, "Mg": 0, "Sr": 0, "La": 0, "Y": 0, "Sc": 0, "Ta": 0, "Ti": 5, "nitrogen": 0}, "nominal_atomic_percent": {"Si": 20.29, "Al": 13.52, "Ti": 1.78, "O": 64.41}, "method": "One small cell of this glass, which a learned potential quenched from the melt. r²SCAN in the DFT code relaxed the atoms without spin, in a cell whose volume the potential had set, and HSE06 was run on the result. A gap lies between a cell's highest filled and lowest empty levels at Γ, so tail and defect states count. The formation energy is from the elements' crystals and O₂ and N₂ molecules, with no correction. The quench is many orders of magnitude faster than any real melt's, and the glass has no hydrogen or pores, so a deposited film may be denser or lighter. This composition may crystallise or unmix when it is really melted.", "check_against_measurements": "None of these values has been checked against measurements.", "atoms_in_the_cell": {"Al": 10, "O": 51, "Si": 16, "Ti": 2}, "shows_crystalline_order": false, "formation_energy_ev_per_atom": -2.983, "r2scan_gap_ev": 3.609, "hse06_gap_ev": 4.968, "relaxation": {"converged": true, "steps": 7, "energy_change_ev": -0.117, "largest_force_left_ev_per_angstrom": 0.047}, "structure_from_the_learned_potential": {"cubic_cell_side_angstrom": 10.372, "positions_angstrom": {"Al": [[8.528, 0.092, 9.61], [7.135, 3.794, 2.05], [5.789, 4.329, 4.534], [8.668, 2.476, 7.611], [6.363, 2.332, 9.877], [4.584, 8.295, 4.304], [7.346, 8.563, 0.617], [2.107, 4.252, 0.679], [2.486, 10.152, 5.845], [1.613, 3.153, 8.557]], "O": [[10.171, 10.25, 9.253], [4.421, 6.791, 3.365], [7.369, 6.431, 8.887], [7.159, 5.621, 2.155], [1.92, 10.188, 2.064], [3.4, 7.118, 8.091], [2.128, 2.788, 4.546], [7.814, 1.585, 9.012], [3.522, 3.28, 0.864], [0.098, 2.134, 7.957], [7.963, 7.611, 6.6], [4.002, 1.599, 2.74], [9.86, 3.215, 4.405], [6.735, 4.035, 9.969], [0.661, 3.389, 10.25], [5.213, 4.175, 2.737], [6.496, 5.748, 5.229], [9.983, 1.301, 1.22], [3.772, 9.729, 8.438], [1.303, 5.221, 4.059], [5.854, 8.024, 1.236], [8.382, 7.115, 3.985], [1.408, 9.85, 4.575], [2.458, 4.594, 9.279], [6.1, 2.386, 1.315], [4.509, 5.918, 0.226], [9.865, 9.539, 2.739], [1.292, 7.726, 3.076], [5.425, 4.959, 7.979], [6.217, 8.358, 4.809], [7.958, 10.241, 0.967], [2.005, 5.74, 1.518], [8.388, 1.198, 3.383], [3.519, 1.143, 5.959], [7.25, 3.39, 3.914], [8.719, 3.493, 1.441], [3.688, 8.714, 5.948], [8.575, 7.622, 1.272], [8.258, 1.932, 6.009], [4.951, 1.66, 9.151], [7.655, 8.932, 9.184], [8.086, 4.097, 7.766], [1.363, 10.132, 7.161], [0.958, 3.317, 2.269], [2.21, 1.356, 9.116], [4.555, 3.528, 5.369], [3.899, 0.129, 0.563], [9.901, 5.783, 2.373], [2.48, 3.33, 7.071], [5.708, 8.2, 7.685], [4.15, 9.499, 3.186]], "Si": [[3.227, 2.714, 5.777], [8.511, 6.57, 2.457], [0.836, 0.644, 8.336], [8.451, 2.401, 4.497], [9.024, 0.384, 2.161], [4.597, 2.84, 1.934], [4.135, 8.439, 7.538], [1.078, 6.183, 2.737], [0.962, 3.641, 3.904], [7.237, 7.182, 5.151], [7.216, 7.792, 8.023], [1.052, 9.321, 3.135], [3.755, 0.64, 9.416], [6.951, 4.868, 8.598], [10.152, 2.9, 1.172], [3.512, 0.142, 2.155]], "Ti": [[3.976, 5.591, 8.916], [5.279, 6.43, 1.83]]}}, "structure_relaxed_by_dft": {"cubic_cell_side_angstrom": 10.372, "positions_angstrom": {"Al": [[8.512, 0.106, 9.608], [7.136, 3.79, 2.093], [5.811, 4.3, 4.583], [8.654, 2.5, 7.612], [6.337, 2.366, 9.872], [4.577, 8.299, 4.296], [7.374, 8.516, 0.607], [2.111, 4.276, 0.672], [2.47, 10.152, 5.844], [1.617, 3.162, 8.558]], "O": [[10.142, 10.254, 9.223], [4.438, 6.793, 3.324], [7.365, 6.439, 8.913], [7.156, 5.622, 2.165], [1.915, 10.173, 2.03], [3.347, 7.158, 8.095], [2.172, 2.787, 4.541], [7.797, 1.601, 9.017], [3.528, 3.311, 0.912], [0.086, 2.159, 7.963], [7.96, 7.593, 6.609], [3.995, 1.567, 2.738], [9.906, 3.188, 4.413], [6.725, 4.056, 9.962], [0.649, 3.396, 10.256], [5.237, 4.128, 2.786], [6.499, 5.743, 5.234], [9.986, 1.3, 1.208], [3.784, 9.765, 8.397], [1.361, 5.207, 4.044], [5.887, 7.987, 1.247], [8.351, 7.153, 3.978], [1.42, 9.884, 4.543], [2.46, 4.579, 9.279], [6.1, 2.392, 1.309], [4.487, 5.943, 0.198], [9.877, 9.526, 2.736], [1.32, 7.718, 3.091], [5.393, 5.014, 7.995], [6.194, 8.356, 4.837], [7.973, 10.214, 0.97], [1.966, 5.765, 1.49], [8.412, 1.189, 3.387], [3.524, 1.123, 5.962], [7.296, 3.389, 3.941], [8.716, 3.482, 1.449], [3.673, 8.718, 5.94], [8.61, 7.596, 1.267], [8.295, 1.911, 6.017], [4.919, 1.715, 9.128], [7.65, 8.928, 9.186], [8.017, 4.105, 7.72], [1.326, 10.141, 7.146], [0.972, 3.319, 2.268], [2.189, 1.354, 9.103], [4.592, 3.499, 5.44], [3.92, 0.132, 0.54], [9.898, 5.772, 2.432], [2.467, 3.307, 7.067], [5.692, 8.168, 7.687], [4.141, 9.459, 3.133]], "Si": [[3.245, 2.693, 5.793], [8.513, 6.571, 2.477], [0.812, 0.658, 8.315], [8.494, 2.388, 4.507], [9.052, 0.376, 2.158], [4.6, 2.826, 1.961], [4.121, 8.449, 7.525], [1.077, 6.174, 2.749], [1.002, 3.633, 3.904], [7.226, 7.185, 5.16], [7.206, 7.78, 8.02], [1.068, 9.312, 3.124], [3.744, 0.662, 9.393], [6.917, 4.892, 8.595], [10.161, 2.908, 1.188], [3.503, 0.122, 2.127]], "Ti": [[3.939, 5.635, 8.908], [5.282, 6.421, 1.82]]}}, "run_times": ["a learned potential's quench at 7 K/ps in LAMMPS, 4 melts to a run, 4 runs (399 atoms): 3,642 to 3,796 s each on 4 vCPUs (AMD EPYC).", "a learned potential's quench of 6 small cells in LAMMPS (79 atoms): 213 s on 4 vCPUs (AMD EPYC).", "r²SCAN relaxation, 6 runs (76 to 81 atoms): 23 to 61 s each on 16 vCPUs (AMD EPYC, Intel Xeon).", "r²SCAN single point, 6 runs (76 to 81 atoms): 5 to 10 s each on 16 vCPUs (AMD EPYC, Intel Xeon).", "HSE06 single point, 6 runs (76 to 81 atoms): 12 to 22 s each on 16 vCPUs (AMD EPYC, Intel Xeon)."]}